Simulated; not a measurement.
{"series": "Wet etching by F⁻ with NH₄⁺, with 3 further water molecules: Si–OSiH₃, with F or OSiH₃ on the centre", "what_changes": "the number of OSiH₃ groups on the centre", "about": "These values are gathered from the members' own records, and the series may have further members that aren't given here. A pair of members is compared in the methods that have both. The methods disagree on it if two put it in opposite orders, each by more than any stated margin, and it's otherwise too close to tell if one is within that margin. Signs are counted likewise. A percentage is null where the mean size is within the margin. Agreement between methods doesn't show that they're right.", "quantities": [{"quantity": "the free-energy barrier at 25 °C, in kJ/mol, as the largest rise from the separate reactants, their complex or an intermediate", "methods_and_checks": ["Each cluster is a free molecule, whose name gives the bond that breaks after a dash, or as atoms 1 and 2 of its SMILES, and one step's rate isn't a film's etch rate. The functionals' values are def2-TZVPD single points by PySCF 2.15.1, in SMD water unless another continuum is named, on B3LYP-D4's structures, which a learned potential proposed, and with B3LYP-D4's vibrations. Any CCSD(T) is Psi4 1.11's DLPNO, with MP2's correction to the basis limit and ωB97M-V's solvation. The separate reactants are the cluster alone, and the etchant with its waters, each at 1 mol/L but for water, which is pure. Every method's barrier is along the path whose top is the lowest found by ωB97M-V, though it may start from a minimum beside that path, and every method's highest free energy is on that same path, which needn't be the lowest by the other methods. These calculations missed their check against measurements. ωB97M-V's barriers are 13 kJ/mol (17%) off on average for molecules in water, and order 49 of 53 clearly different pairs rightly, but its differences are about as far off as the measured ones are large. Against films' etch rates it's 27 kJ/mol (30%) off for Si, Ge and their compounds, and 44 (54%) too low for metals' oxides. It orders only 24 of 35 clear pairs of films rightly, and wrongly makes nitride faster than silica in dilute HF, and Ge slower than Si in H₂O₂.", "The etchant's parts start together, and the cost of bringing them together from a dilute bath is left out."], "members": [{"member": "SiF₃–OSiH₃", "note": "Associative. Its zero leaves out the coming together of F⁻ and NH₄⁺ from a dilute bath, whose free energy is −6 kJ/mol by ωB97M-V at 1 mol/L, from three waters round each.", "ωB97M-V": 36.4, "PBE0-D3(BJ)": 35.4, "r²SCAN-D4": 31.1, "LC-ωPBE-D3(BJ)": 39.0, "CCSD(T)": 49.6, "ωB97M-V in C-PCM": 39.0}, {"member": "Si(OSiH₃)F₂–OSiH₃", "note": "Associative. Its zero leaves out the coming together of F⁻ and NH₄⁺ from a dilute bath, whose free energy is −6 kJ/mol by ωB97M-V at 1 mol/L, from three waters round each.", "ωB97M-V": 54.8, "PBE0-D3(BJ)": 58.3, "r²SCAN-D4": 39.1, "LC-ωPBE-D3(BJ)": 56.0, "ωB97M-V in C-PCM": 59.1}, {"member": "Si(OSiH₃)₂F–OSiH₃", "note": "Associative. Its zero leaves out the coming together of F⁻ and NH₄⁺ from a dilute bath, whose free energy is −6 kJ/mol by ωB97M-V at 1 mol/L, from three waters round each.", "ωB97M-V": 82.6, "PBE0-D3(BJ)": 85.4, "r²SCAN-D4": 66.4, "LC-ωPBE-D3(BJ)": 84.3, "ωB97M-V in C-PCM": 82.7}, {"member": "Si(OSiH₃)₃–OSiH₃", "note": "Associative. Its zero leaves out the coming together of F⁻ and NH₄⁺ from a dilute bath, whose free energy is −6 kJ/mol by ωB97M-V at 1 mol/L, from three waters round each.", "ωB97M-V": 90.1, "PBE0-D3(BJ)": 92.0, "r²SCAN-D4": 85.4, "LC-ωPBE-D3(BJ)": 96.3, "ωB97M-V in C-PCM": 88.8}], "agreement": {"margin": 4.0, "all methods": {"on_each_member's_sign": {"agree": 4, "disagree": 0}, "on_each_pair's_order": {"agree": 6, "disagree": 0}}, "PBE0-D3(BJ) against ωB97M-V": {"on_each_member's_sign": {"agree": 4, "disagree": 0}, "on_each_pair's_order": {"agree": 6, "disagree": 0}, "mean_difference": 1.8, "mean_absolute_difference_as_percent_of_the_mean_size": 3.5, "mean_absolute_difference_in_changes_between_members_as_percent_of_their_mean_size": 7.6}, "r²SCAN-D4 against ωB97M-V": {"on_each_member's_sign": {"agree": 4, "disagree": 0}, "on_each_pair's_order": {"agree": 6, "disagree": 0}, "mean_difference": -10.5, "mean_absolute_difference_as_percent_of_the_mean_size": 15.9, "mean_absolute_difference_in_changes_between_members_as_percent_of_their_mean_size": 23.8}, "LC-ωPBE-D3(BJ) against ωB97M-V": {"on_each_member's_sign": {"agree": 4, "disagree": 0}, "on_each_pair's_order": {"agree": 6, "disagree": 0}, "mean_difference": 2.93, "mean_absolute_difference_as_percent_of_the_mean_size": 4.4, "mean_absolute_difference_in_changes_between_members_as_percent_of_their_mean_size": 8.4}, "ωB97M-V in C-PCM against ωB97M-V": {"on_each_member's_sign": {"agree": 4, "disagree": 0}, "on_each_pair's_order": {"agree": 6, "disagree": 0}, "mean_difference": 1.43, "mean_absolute_difference_as_percent_of_the_mean_size": 3.1, "mean_absolute_difference_in_changes_between_members_as_percent_of_their_mean_size": 10.2}}}, {"quantity": "the path's highest free energy above the separate reactants at 25 °C, in kJ/mol", "methods_and_checks": ["Each cluster is a free molecule, whose name gives the bond that breaks after a dash, or as atoms 1 and 2 of its SMILES, and one step's rate isn't a film's etch rate. The functionals' values are def2-TZVPD single points by PySCF 2.15.1, in SMD water unless another continuum is named, on B3LYP-D4's structures, which a learned potential proposed, and with B3LYP-D4's vibrations. Any CCSD(T) is Psi4 1.11's DLPNO, with MP2's correction to the basis limit and ωB97M-V's solvation. The separate reactants are the cluster alone, and the etchant with its waters, each at 1 mol/L but for water, which is pure. Every method's barrier is along the path whose top is the lowest found by ωB97M-V, though it may start from a minimum beside that path, and every method's highest free energy is on that same path, which needn't be the lowest by the other methods. These calculations missed their check against measurements. ωB97M-V's barriers are 13 kJ/mol (17%) off on average for molecules in water, and order 49 of 53 clearly different pairs rightly, but its differences are about as far off as the measured ones are large. Against films' etch rates it's 27 kJ/mol (30%) off for Si, Ge and their compounds, and 44 (54%) too low for metals' oxides. It orders only 24 of 35 clear pairs of films rightly, and wrongly makes nitride faster than silica in dilute HF, and Ge slower than Si in H₂O₂.", "The etchant's parts start together, and the cost of bringing them together from a dilute bath is left out."], "members": [{"member": "SiF₃–OSiH₃", "ωB97M-V": 35.6, "PBE0-D3(BJ)": 35.4, "r²SCAN-D4": 31.1, "LC-ωPBE-D3(BJ)": 39.0, "CCSD(T)": 40.6, "ωB97M-V in C-PCM": 35.9}, {"member": "Si(OSiH₃)F₂–OSiH₃", "ωB97M-V": 54.8, "PBE0-D3(BJ)": 58.3, "r²SCAN-D4": 39.1, "LC-ωPBE-D3(BJ)": 56.0, "ωB97M-V in C-PCM": 57.5}, {"member": "Si(OSiH₃)₂F–OSiH₃", "ωB97M-V": 82.6, "PBE0-D3(BJ)": 85.4, "r²SCAN-D4": 66.4, "LC-ωPBE-D3(BJ)": 84.3, "ωB97M-V in C-PCM": 82.7}, {"member": "Si(OSiH₃)₃–OSiH₃", "ωB97M-V": 90.1, "PBE0-D3(BJ)": 92.0, "r²SCAN-D4": 85.4, "LC-ωPBE-D3(BJ)": 96.3, "ωB97M-V in C-PCM": 88.8}], "agreement": {"margin": 4.0, "all methods": {"on_each_member's_sign": {"agree": 4, "disagree": 0}, "on_each_pair's_order": {"agree": 6, "disagree": 0}}, "PBE0-D3(BJ) against ωB97M-V": {"on_each_member's_sign": {"agree": 4, "disagree": 0}, "on_each_pair's_order": {"agree": 6, "disagree": 0}, "mean_difference": 2.0, "mean_absolute_difference_as_percent_of_the_mean_size": 3.2, "mean_absolute_difference_in_changes_between_members_as_percent_of_their_mean_size": 6.3}, "r²SCAN-D4 against ωB97M-V": {"on_each_member's_sign": {"agree": 4, "disagree": 0}, "on_each_pair's_order": {"agree": 6, "disagree": 0}, "mean_difference": -10.3, "mean_absolute_difference_as_percent_of_the_mean_size": 15.6, "mean_absolute_difference_in_changes_between_members_as_percent_of_their_mean_size": 24.1}, "LC-ωPBE-D3(BJ) against ωB97M-V": {"on_each_member's_sign": {"agree": 4, "disagree": 0}, "on_each_pair's_order": {"agree": 6, "disagree": 0}, "mean_difference": 3.13, "mean_absolute_difference_as_percent_of_the_mean_size": 4.8, "mean_absolute_difference_in_changes_between_members_as_percent_of_their_mean_size": 8.7}, "ωB97M-V in C-PCM against ωB97M-V": {"on_each_member's_sign": {"agree": 4, "disagree": 0}, "on_each_pair's_order": {"agree": 6, "disagree": 0}, "mean_difference": 0.45, "mean_absolute_difference_as_percent_of_the_mean_size": 1.7, "mean_absolute_difference_in_changes_between_members_as_percent_of_their_mean_size": 6.4}}}]}